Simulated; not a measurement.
{"series": "Diffusion of H along interfaces of W (bcc)", "what_changes": "the liner or cap", "about": "These values are gathered from the members' own records, and the series may have further members that aren't given here. A pair of members is compared in the methods that have both. The methods disagree on it if two put it in opposite orders, each by more than any stated margin, and it's otherwise too close to tell if one is within that margin. Signs are counted likewise. A percentage is null where the mean size is within the margin. Agreement between methods doesn't show that they're right.", "quantities": [{"quantity": "activation energy in the easiest direction, in eV", "methods_and_checks": ["r²SCAN forms and saddles in the DFT code, from a learned potential's search, with the other methods as single points on those structures, scaled to their own lattices. They're at 0 K, with one defect in a small periodic cell. Each activation energy counts from the lowest state in its own cell, so an interface that binds the mover can have a higher one than the crystal and still carry more. H, B, C, N and O were made to travel only as interstitials. Guests weren't tried inside the liner or cap. This sort missed its lab check, of activation energies along wires' interfaces. Differences between liners or caps were off by 0.39 eV, or 128% of their measured size. Real liners and caps are often amorphous, and ours are crystals."], "members": [{"member": "coherent interface of W(001) with TiN(001)", "r²SCAN": 0.41, "PBEsol": 0.43, "RPBE": 0.4}, {"member": "coincidence interface of W(001) with TiN(001)", "r²SCAN": 0.52, "PBEsol": 0.55, "RPBE": 0.5}, {"member": "coincidence interface of W(110) with N-terminated TiN(111)", "r²SCAN": 0.66, "PBEsol": 0.75, "RPBE": 0.63}], "agreement": {"margin": 0.05, "all methods": {"on_each_member's_sign": {"agree": 3, "disagree": 0}, "on_each_pair's_order": {"agree": 3, "disagree": 0}}, "PBEsol against r²SCAN": {"on_each_member's_sign": {"agree": 3, "disagree": 0}, "on_each_pair's_order": {"agree": 3, "disagree": 0}, "mean_difference": 0.0467, "mean_absolute_difference_as_percent_of_the_mean_size": 8.8, "mean_absolute_difference_in_changes_between_members_as_percent_of_their_mean_size": 28.0}, "RPBE against r²SCAN": {"on_each_member's_sign": {"agree": 3, "disagree": 0}, "on_each_pair's_order": {"agree": 3, "disagree": 0}, "mean_difference": -0.02, "mean_absolute_difference_as_percent_of_the_mean_size": 3.8, "mean_absolute_difference_in_changes_between_members_as_percent_of_their_mean_size": 8.0}}}, {"quantity": "segregation energy of the lowest state, in eV (negative where it's bound)", "methods_and_checks": ["r²SCAN forms and saddles in the DFT code, from a learned potential's search, with the other methods as single points on those structures, scaled to their own lattices. They're at 0 K, with one defect in a small periodic cell. Each activation energy counts from the lowest state in its own cell, so an interface that binds the mover can have a higher one than the crystal and still carry more. H, B, C, N and O were made to travel only as interstitials. Guests weren't tried inside the liner or cap. This sort missed its lab check, of activation energies along wires' interfaces. Differences between liners or caps were off by 0.39 eV, or 128% of their measured size. Real liners and caps are often amorphous, and ours are crystals."], "members": [{"member": "coherent interface of W(001) with TiN(001)", "r²SCAN": -0.57, "PBEsol": -0.63, "RPBE": -0.56}, {"member": "coincidence interface of W(001) with TiN(001)", "r²SCAN": -1.22, "PBEsol": -1.18, "RPBE": -1.15}, {"member": "coincidence interface of W(110) with N-terminated TiN(111)", "r²SCAN": -0.68, "PBEsol": -0.76, "RPBE": -0.65}], "agreement": {"margin": 0.05, "all methods": {"on_each_member's_sign": {"agree": 3, "disagree": 0}, "on_each_pair's_order": {"agree": 3, "disagree": 0}}, "PBEsol against r²SCAN": {"on_each_member's_sign": {"agree": 3, "disagree": 0}, "on_each_pair's_order": {"agree": 3, "disagree": 0}, "mean_difference": -0.0333, "mean_absolute_difference_as_percent_of_the_mean_size": 7.3, "mean_absolute_difference_in_changes_between_members_as_percent_of_their_mean_size": 18.5}, "RPBE against r²SCAN": {"on_each_member's_sign": {"agree": 3, "disagree": 0}, "on_each_pair's_order": {"agree": 3, "disagree": 0}, "mean_difference": 0.0367, "mean_absolute_difference_as_percent_of_the_mean_size": 4.5, "mean_absolute_difference_in_changes_between_members_as_percent_of_their_mean_size": 9.2}}}, {"quantity": "activation energy in the easiest direction less the perfect crystal's, in eV", "methods_and_checks": ["r²SCAN forms and saddles in the DFT code, from a learned potential's search, with the other methods as single points on those structures, scaled to their own lattices. They're at 0 K, with one defect in a small periodic cell. Each activation energy counts from the lowest state in its own cell, so an interface that binds the mover can have a higher one than the crystal and still carry more. H, B, C, N and O were made to travel only as interstitials. Guests weren't tried inside the liner or cap. This sort missed its lab check, of activation energies along wires' interfaces. Differences between liners or caps were off by 0.39 eV, or 128% of their measured size. Real liners and caps are often amorphous, and ours are crystals."], "members": [{"member": "coherent interface of W(001) with TiN(001)", "r²SCAN": 0.19, "PBEsol": 0.23, "RPBE": 0.2}, {"member": "coincidence interface of W(001) with TiN(001)", "r²SCAN": 0.3, "PBEsol": 0.34, "RPBE": 0.3}, {"member": "coincidence interface of W(110) with N-terminated TiN(111)", "r²SCAN": 0.45, "PBEsol": 0.54, "RPBE": 0.43}], "agreement": {"margin": 0.05, "all methods": {"on_each_member's_sign": {"agree": 3, "disagree": 0}, "on_each_pair's_order": {"agree": 3, "disagree": 0}}, "PBEsol against r²SCAN": {"on_each_member's_sign": {"agree": 3, "disagree": 0}, "on_each_pair's_order": {"agree": 3, "disagree": 0}, "mean_difference": 0.0567, "mean_absolute_difference_as_percent_of_the_mean_size": 18.1, "mean_absolute_difference_in_changes_between_members_as_percent_of_their_mean_size": 19.2}, "RPBE against r²SCAN": {"on_each_member's_sign": {"agree": 3, "disagree": 0}, "on_each_pair's_order": {"agree": 3, "disagree": 0}, "mean_difference": -0.00333, "mean_absolute_difference_as_percent_of_the_mean_size": 3.2, "mean_absolute_difference_in_changes_between_members_as_percent_of_their_mean_size": 11.5}}}, {"quantity": "activation energy of that mover's dilute flux in the easiest direction less the perfect crystal's, in eV (with the segregation energy counted)", "methods_and_checks": ["r²SCAN forms and saddles in the DFT code, from a learned potential's search, with the other methods as single points on those structures, scaled to their own lattices. They're at 0 K, with one defect in a small periodic cell. Each activation energy counts from the lowest state in its own cell, so an interface that binds the mover can have a higher one than the crystal and still carry more. H, B, C, N and O were made to travel only as interstitials. Guests weren't tried inside the liner or cap. This sort missed its lab check, of activation energies along wires' interfaces. Differences between liners or caps were off by 0.39 eV, or 128% of their measured size. Real liners and caps are often amorphous, and ours are crystals."], "members": [{"member": "coherent interface of W(001) with TiN(001)", "r²SCAN": -0.38, "PBEsol": -0.4, "RPBE": -0.36}, {"member": "coincidence interface of W(001) with TiN(001)", "r²SCAN": -0.92, "PBEsol": -0.84, "RPBE": -0.85}, {"member": "coincidence interface of W(110) with N-terminated TiN(111)", "r²SCAN": -0.24, "PBEsol": -0.22, "RPBE": -0.22}], "agreement": {"margin": 0.05, "all methods": {"on_each_member's_sign": {"agree": 3, "disagree": 0}, "on_each_pair's_order": {"agree": 3, "disagree": 0}}, "PBEsol against r²SCAN": {"on_each_member's_sign": {"agree": 3, "disagree": 0}, "on_each_pair's_order": {"agree": 3, "disagree": 0}, "mean_difference": 0.0267, "mean_absolute_difference_as_percent_of_the_mean_size": 7.8, "mean_absolute_difference_in_changes_between_members_as_percent_of_their_mean_size": 14.7}, "RPBE against r²SCAN": {"on_each_member's_sign": {"agree": 3, "disagree": 0}, "on_each_pair's_order": {"agree": 3, "disagree": 0}, "mean_difference": 0.0367, "mean_absolute_difference_as_percent_of_the_mean_size": 7.1, "mean_absolute_difference_in_changes_between_members_as_percent_of_their_mean_size": 7.4}}}]}